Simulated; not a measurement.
{"formula": "Ca3Pt7Al2", "space_group": "R-3m", "property": "orbital make-up of the electronic states", "method": {"name": "r²SCAN, with Löwdin's projections of the states", "program": "our DFT code", "known_error": "In our tests on 61 crystals, our DFT code and VASP agreed within 0.05 eV on a centre and 1 point on a share nine times in ten, but another choice of orbitals often changes a share by 10 to 60% of itself, and typically moves a centre by 0.1 eV, or by 0.3 for an early metal's d and 0.7 for a metal's p."}, "notes": ["Our DFT code projects the states on free atoms' orbitals, made orthogonal by Löwdin's method, and our own script averages over energy, so counts and shares are approximate.", "A shell's centre is the mean energy of the middle 80% of its filled states, over all its element's atoms, and its marks are the means around their 10% and 90% points. Its count includes its share of the bonds, so a formally empty shell has one too.", "Energies are from the Fermi level, and states are counted down to −12 eV, or −17 for Al 3p. A shell may have gaps between its marks, so its centre is a mean and needn't be a level. Weight in a distant band can pull a mark far out, and the centre too.", "Densities of states are of both spins, and are converged to about 5%, except beside narrow peaks and in dips. Those at the Fermi level are averaged over about 0.1 eV, so beside a steep edge they take in its tail.", "The rest of the states lies in shells that aren't named, such as most elements' outer s, or in no orbital, as between the atoms. Most metals' empty p shells aren't projected on, so their neighbours' counts and shares take in part of that weight.", "The empty d shell of Ca is projected on for the shares, and not for the counts.", "The d shell of Ca is wide enough to take in part of the neighbours' states, so its weight at the Fermi level can be too high.", "These states are calculated without spin–orbit coupling, which would split Pt 5d."], "structure": {"cell": {"a": 5.528, "c": 24.8}, "sites": [["Ca", "3a", 0, 0, 0], ["Ca", "6c", 0, 0, 0.1401], ["Pt", "3b", 0, 0, 0.5], ["Pt", "18h", 0.166, 0.834, 0.2558], ["Al", "6c", 0, 0, 0.3338]], "relaxed_in": "r²SCAN", "starting_structure": "a guess, made by putting other elements into another crystal's structure, and relaxing or resizing it with learned potentials"}, "values": {"filled_shells": {"Pt 5d": {"electrons_per_atom": 9.1, "centre_eV": -3.45, "lower_mark_eV": -5.5, "upper_mark_eV": -1.5}, "Al 3p": {"electrons_per_atom": 2.3, "centre_eV": -4.32, "lower_mark_eV": -7.4, "upper_mark_eV": -0.6}}, "states_at_the_fermi_level_per_eV_per_atom": 0.38, "mean_states_per_eV_per_atom_in_ranges_from_the_fermi_level": {"−1.5 to 0 eV": 0.47, "−0.3 to 0 eV": 0.46, "0 to 0.3 eV": 0.33, "0 to 1.5 eV": 0.37}, "shares_at_the_fermi_level_percent": {"Pt 5d": 40, "Al 3p": 19, "Ca 3d": 15, "the rest": 27}, "states_at_the_fermi_level_per_eV_per_atom_of_its_element": {"Ca 3d": 0.22, "Pt 5d": 0.26, "Al 3p": 0.42}}, "ground_state": {"method": "r²SCAN", "program": "our DFT code", "energy_above_hull_meV_per_atom": 5, "magnetic_order": "none"}, "notes_on_the_results": {"notes": ["Within 1.5 eV of the Fermi level the density of states, per eV and atom and averaged over about 0.1 eV, is highest (0.75) at the lower end of that range. Within 1.5 eV of the Fermi level it is lowest (0.27) at −1.20 eV."]}, "run_times": {"this_property": ["Our DFT code, r²SCAN single point with density of states, 2 runs (12 atoms, 8×8×8 k-mesh, 14×14×14 k-mesh for the density of states): 34 to 35 s each on 16 vCPUs (AMD EPYC).", "Of these, the runs added for the analysis of the shells (methods run: r²SCAN) used 9.3 vCPU-minutes.", "Of these, the runs added for the analysis of the Fermi level (methods run: r²SCAN) used 9.1 vCPU-minutes.", "A calculation may also rest on runs that weren't added for it."]}}